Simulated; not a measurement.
{"property": "how strain changes a point defect's energies", "host": "silicon", "formula": "Si", "defect": "As on a site of Si paired with Ga on a site of Si", "symbol": "As_Si–Ga_Si", "method": "Plane-wave PAW DFT, in a supercell of 256 sites with one k-point away from Γ, Gaussian smearing of 0.01 eV and no symmetry, at 0 K and without vibrations, dispersion or spin–orbit coupling. Each charge starts from its own lowest site, structure and spin, which a search of many sites, rebonded shapes and random moves had found in r²SCAN and HSE06, without strain and with an older build. HSE06 relaxed the atoms to 0.005 eV/Å without strain, and to 0.01 at each strain of the series. DD-r²SCAN and r²SCAN each moved the atoms again, without strain. Each method has its own lattice and elastic constants, and its cutoff's middle is 390 eV in HSE06, 450 eV in DD-r²SCAN and 450 eV in r²SCAN. DD-r²SCAN is a dielectric-dependent global hybrid on r²SCAN, whose 8.5% of exact exchange is the inverse of r²SCAN's optical permittivity. G₀W₀ gives only the slope of the host's gap, on r²SCAN's orbitals and lattice and among 6×6×6 k-points, and warned that its gap or screening isn't converged. Each relaxed cell was searched for lower electronic states. A strained one starts from the unstrained structure and magnetic order, so another form may come lower under strain. Dipoles come from the stress less the perfect supercell's, averaged over the defect's own symmetry.", "known_error": "Against measurements, and as a share of their mean size, HSE06 missed the volumes of 12 dopants in Si, Ge, GaAs and diamond by 20% on average, the pressure shifts of 16 levels in Si, Ge, GaAs and InP by 19%, and the traceless dipoles of 6 defects in Si and diamond by 26%, with every clear sign right. Most of those levels' shifts are largely the band's own. No other host was checked, and so no oxide or nitride.", "definitions": "Strain and stress are positive in tension. The conventional cell's a lies along x and its b in the plane of x and y, and tensors are listed as xx, yy, zz, yz, xz and xy. The elastic dipole is minus the formation energy's slope in the strain, with the atoms' chemical potentials fixed. The relaxation volume is that energy's slope in the pressure, where 1 Å³ is 6.24 meV/GPa. It's the crystal's change of volume at a fixed number of sites. An atom's listed neighbours are only its nearest, and may leave out bonds that are over about a tenth longer. Under biaxial strain the crystal is a film on the named plane with a free face, and under uniaxial stress a bar along the named direction with free sides, both by linear elasticity. Slopes are for the printed orientation under each equivalent plane or direction. The series takes at each sign the one that lowers the energy most, as if the defect could turn.", "notes": [], "host_crystal": {"space_group": "Fd-3m", "a_b_c_Å": {"HSE06": [5.439, 5.439, 5.439], "DD-r²SCAN": [5.438, 5.438, 5.438], "r²SCAN": [5.444, 5.444, 5.444]}, "volume_per_atom_Å3": {"HSE06": 20.11, "DD-r²SCAN": 20.1, "r²SCAN": 20.17}, "bulk_modulus_GPa": {"HSE06": 98, "DD-r²SCAN": 99, "r²SCAN": 97}, "elastic_constants_in_HSE06_GPa": {"C11": 169, "C12": 63, "C44": 81}, "band_gap_eV": {"HSE06": 1.14, "DD-r²SCAN": 1.13, "r²SCAN": 0.77}, "gap_under_pressure_meV_per_GPa": {"HSE06": -17.8, "DD-r²SCAN": -17.0, "r²SCAN": -17.7, "G₀W₀": -15.4}}, "states": [{"charge": 0, "net_spin_μB": 0, "structure_in_HSE06": {"point_group_within_0.04_Å": "3m", "in_words": "One Ga has 3 Si at 2.38 Å and 1 As at 2.49 Å, and lies on a site of Si, which in the perfect crystal has 4 neighbours at a mean 2.35 Å. One As has 3 Si at 2.40 Å and 1 Ga at 2.49 Å, and lies on a site of Si, which in the perfect crystal has 4 neighbours at a mean 2.35 Å.", "nearest_atoms_Å": ["As -0.72 0.72 0.72", "Ga 0.72 -0.72 -0.72", "Si -0.74 -2.04 -2.04", "Si 2.04 0.74 -2.04", "Si 2.04 -2.04 0.74", "Si 0.67 2.10 2.10", "Si -2.10 2.10 -0.67", "Si -2.10 -0.67 2.10"]}, "Bader_charges_and_volumes_in_HSE06": "Ga +0.37 e and 17.9 Å³; As -1.18 e and 28.1 Å³", "elastic_dipole_eV": {"HSE06": [3.3, 3.3, 3.3, 0.0, 0.0, 0.0], "DD-r²SCAN": [3.0, 3.0, 3.0, 0.0, 0.0, 0.0], "r²SCAN": [3.0, 3.0, 3.0, 0.0, 0.0, 0.0]}, "relaxation_volume_Å3": {"HSE06": 5.4, "DD-r²SCAN": 4.8, "r²SCAN": 4.9}, "slopes_of_the_formation_energy": {"meV_per_%_of_biaxial_strain": {"(0 0 1), (0 1 0), (1 0 0)": {"HSE06": -41, "DD-r²SCAN": -38, "r²SCAN": -37}}, "meV_per_%_of_strain_under_uniaxial_stress": {"[1 1 0], [1 -1 0], [1 0 -1], [0 1 1], [1 0 1], [0 1 -1]": {"HSE06": -19, "DD-r²SCAN": -18, "r²SCAN": -18}}}}], "agreement_of_the_methods": "Each of the defect's volumes and slopes has 3 methods. Of the 3 that aren't close to zero, they agree on every sign, and their range is a median 9% of the largest size.", "series_in_HSE06": {"hydrostatic_pressure": {"volume_change_%": [-1.5, 0.0, 1.5], "pressure_GPa": [1.52, 0.0, -1.42], "band_gap_eV": [1.109, 1.136, 1.162], "charge_0": {"change_in_formation_energy_meV": [49, 0, -49], "mean_distance_from_Ga_to_its_3_nearest_Si_Å": [2.367, 2.379, 2.39], "mean_distance_from_As_to_its_3_nearest_Si_Å": [2.383, 2.395, 2.407]}}, "biaxial_strain_on_(0 0 1)_unless_another_is_named": {"strain_%": [-2.0, -1.0, 0.0, 1.0, 2.0], "stress_GPa": [-3.92, -1.9, 0.0, 1.8, 3.49], "volume_change_per_unit_strain": 1.26, "band_gap_eV": [0.89, 1.015, 1.136, 0.965, 0.799], "charge_0": {"change_in_formation_energy_meV": [78, 40, 0, -42, -86], "mean_distance_from_Ga_to_its_3_nearest_Si_Å": [2.359, 2.369, 2.379, 2.389, 2.399], "mean_distance_from_As_to_its_3_nearest_Si_Å": [2.375, 2.385, 2.395, 2.406, 2.416]}}, "uniaxial_stress_along_[1 1 0]_unless_another_is_named": {"strain_%": [-1.0, 0.0, 1.0], "stress_GPa": [-1.76, 0.0, 1.7], "volume_change_per_unit_strain": 0.59, "band_gap_eV": [1.027, 1.136, 1.048], "charge_0": {"direction": ["[1 -1 0]", null, "[1 1 0]"], "change_in_formation_energy_meV": [18, 0, -20], "mean_distance_from_Ga_to_its_3_nearest_Si_Å": [2.376, 2.379, 2.385], "mean_distance_from_As_to_its_3_nearest_Si_Å": [2.392, 2.395, 2.402]}}}, "run_times": ["HSE06 relaxation and search for lower states of the perfect supercell, in the DFT code (256 atoms): 30 s on one H200.", "HSE06 relaxation and search for lower states, in the DFT code (256 atoms): 2,285 s on 16 vCPUs (Intel Xeon).", "HSE06 relaxations and searches for lower states under strain of the perfect supercell, in the DFT code, 2 runs (256 atoms): 59 to 105 s each on one H100.", "HSE06 relaxations and searches for lower states under strain of the perfect supercell, in the DFT code, 2 runs (256 atoms): 61 to 65 s each on one H200.", "HSE06 relaxations and searches for lower states under strain, in the DFT code (256 atoms): 10,977 s on 16 vCPUs (AMD EPYC).", "DD-r²SCAN relaxation and search for lower states of the perfect supercell, in the DFT code (256 atoms): 47 s on one H200.", "DD-r²SCAN relaxation and search for lower states, in the DFT code (256 atoms): 65 s on one H100.", "r²SCAN relaxation and search for lower states of the perfect supercell, in the DFT code (256 atoms): 158 s on 16 vCPUs (AMD EPYC).", "r²SCAN relaxation and search for lower states, in the DFT code (256 atoms): 147 s on 16 vCPUs (AMD EPYC)."]}